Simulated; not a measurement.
{"formula": "CaP7", "space_group": "P2_1/c", "property": "orbital make-up of the electronic states", "method": {"name": "r²SCAN, with Löwdin's projections of the states", "program": "our DFT code", "known_error": "In our tests on 61 crystals, our DFT code and VASP agreed within 0.05 eV on a centre and 1 point on a share nine times in ten, but another choice of orbitals often changes a share by 10 to 60% of itself, and typically moves a centre by 0.1 eV, or by 0.3 for an early metal's d and 0.7 for a metal's p."}, "notes": ["Our DFT code projects the states on free atoms' orbitals, made orthogonal by Löwdin's method, and our own script averages over energy, so counts and shares are approximate.", "A shell's centre is the mean energy of the middle 80% of its filled states, over all its element's atoms, and its marks are the means around their 10% and 90% points. Its count includes its share of the bonds, so a formally empty shell has one too.", "Energies are from the valence-band top, and states are counted down to −17 eV. A shell may have gaps between its marks, so its centre is a mean and needn't be a level. Weight in a distant band can pull a mark far out, and the centre too.", "The shares of the highest filled and the lowest empty state are means over any states that are degenerate with them. Those within 0.3 eV can differ, since a flatter band nearby can outweigh that state.", "The rest of the states lies in shells that aren't named, such as most elements' outer s, or in no orbital, as between the atoms. Most metals' empty p shells aren't projected on, so their neighbours' counts and shares take in part of that weight.", "The empty d shell of Ca is projected on for the shares, and not for the counts.", "The d shell of Ca is wide enough to take in part of the neighbours' states, so its weight in the filled states can be too high.", "The remaining notes are on the crystal's structure and ground state.", "The gap in r²SCAN is typically 20 to 30% too narrow, by our tests."], "values": {"filled_shells": {"P 3p": {"electrons_per_atom": 3.5, "centre_eV": -3.94, "lower_mark_eV": -9.9, "upper_mark_eV": -0.9}}, "shares_within_0.3_eV_of_the_valence_band_top_percent": {"P 3p": 84, "Ca 3d": 7, "the rest": 8}, "shares_within_0.3_eV_of_the_conduction_band_bottom_percent": {"P 3p": 63, "Ca 3d": 10, "the rest": 27}, "shares_of_the_highest_filled_state_percent": {"P 3p": 87, "Ca 3d": 6, "the rest": 7}, "shares_of_the_lowest_empty_state_percent": {"P 3p": 61, "Ca 3d": 11, "the rest": 28}}, "structure": {"cell": {"a": 10.416, "b": 5.698, "c": 13.187, "beta": 122.76}, "sites": [["Ca", "4e", 0.2411, 0.1054, 0.2769], ["P", "4e", 0.0002, 0.5395, 0.9173], ["P", "4e", 0.0437, 0.2014, 0.8636], ["P", "4e", 0.2153, 0.0514, 0.0404], ["P", "4e", 0.223, 0.702, 0.9715], ["P", "4e", 0.3613, 0.5886, 0.2754], ["P", "4e", 0.4193, 0.5608, 0.1388], ["P", "4e", 0.4252, 0.2146, 0.0666]], "relaxed_in": "r²SCAN", "starting_structure": "a guess, made by putting other elements into another crystal's structure, and relaxing or resizing it with learned potentials"}, "ground_state": {"method": "r²SCAN", "program": "our DFT code", "energy_above_hull_meV_per_atom": 0, "magnetic_order": "none"}, "run_times": {"this_property": ["Our DFT code, r²SCAN single point with density of states, 2 runs (32 atoms, 45 k-points, 300-point k-mesh for the density of states): 61 to 66 s each on 16 vCPUs (AMD EPYC).", "Of these, the runs added for the analysis of the shells (methods run: r²SCAN) used 16 vCPU-minutes.", "Of these, the runs added for the analysis of the band edges (methods run: r²SCAN) used 18 vCPU-minutes.", "A calculation may also rest on runs that weren't added for it."]}}